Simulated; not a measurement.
{"series": "Pairs of Zn on a site of In with a defect on a site of In in bixbyite In2O3, at the charge +1", "what_changes": "the partner", "about": "These values are gathered from the members' own records, and the series may have further members that aren't given here. A pair of members is compared in the methods that have both. The methods disagree on it if two put it in opposite orders, each by more than any stated margin, and it's otherwise too close to tell if one is within that margin. Signs are counted likewise. A percentage is null where the mean size is within the margin. Agreement between methods doesn't show that they're right.", "quantities": [{"quantity": "the relaxation volume with the Fermi level tied to the conduction band's edge, in Å³", "methods_and_checks": ["Plane-wave PAW DFT, from supercells' stresses, with each method on its own lattice. Against measurements, and as a share of their mean size, HSE06 missed the volumes of 12 dopants in Si, Ge, GaAs and diamond by 20% on average, the pressure shifts of 16 levels in Si, Ge, GaAs and InP by 19%, and the traceless dipoles of 6 defects in Si and diamond by 26%, with every clear sign right. Most of those levels' shifts are largely the band's own. No other host was checked, and so no oxide or nitride."], "members": [{"member": "Mo on a site of In", "HSE06": 0.2, "DD-r²SCAN": -0.3, "r²SCAN": -0.8}, {"member": "Zr on a site of In", "HSE06": 2.9, "DD-r²SCAN": 3.1, "HSEsol": 2.3}], "agreement": {"margin": 0.7, "all methods": {"on_each_member's_sign": {"agree": 1, "disagree": 0, "too_close_to_tell": 1}, "on_each_pair's_order": {"agree": 1, "disagree": 0}}, "DD-r²SCAN against HSE06": {"on_each_member's_sign": {"agree": 1, "disagree": 0, "too_close_to_tell": 1}, "on_each_pair's_order": {"agree": 1, "disagree": 0}, "mean_difference": -0.15, "mean_absolute_difference_as_percent_of_the_mean_size": 22.6, "mean_absolute_difference_in_changes_between_members_as_percent_of_their_mean_size": 25.9}}}]}